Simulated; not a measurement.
{"material": "I4₁/amd YSi₂(001) on P6₃/mmc CuScO₂(11-20)", "family": "metals on semiconductors and insulators", "design": {"substrate": "CuScO2", "film": "YSi2", "fit": 1}, "method": "One abrupt interface between two stoichiometric slabs in vacuum, at 0 K, with the film strained to the substrate. Indices are on the axes of each space group's standard setting. Each crystal was relaxed beforehand in r²SCAN+rVV10 in VASP. The learned potential PET-MAD ranked its faces and endings, and with D3 chose the arrangement, and but for magnetic metals and some other magnets set the film's thinning and inner displacements and each slab's far face, which DFT holds as they are. r²SCAN+rVV10 in our DFT code (PAW, 480 eV, dipole correction) relaxed up to 6 Å on each side of the interface, and the same atoms of each slab alone, for up to three pairs of endings. The values are those of the pair with the highest work of separation less the cost of its two cuts, which is the potential's less what the bare slabs gain in DFT. Band edges are those of the unstrained bulk crystals in HSE06, plus any spin–orbit shift from r²SCAN in VASP, lined up by the atoms' potentials in each slab's middle, and followed to the interface along any field there.", "check_against_measurements": {"summary": "The barriers were compared with published measurements on 249 pairs, whatever face was measured and with a pair's two barriers related by its measured gap, and were 0.45 eV off for electrons and 0.53 for holes (root mean square), with the largest misses on wide gaps. Their differences between two substrates under one metal beat predicting none, though for electrons only narrowly without the gaps of over 5 eV, but those between two metals on one substrate didn't: they were 0.44 eV off against 0.38, though 70% of those measured at 0.2 eV or more had the right sign. The works were compared with those of 62 pairs, mostly from liquid drops on ceramics or glass and then raised by 28% (the median by which the solid metals' calculated surface energies exceed their liquids' measured surface tensions), and were 0.76 J/m² too high on average, most of all on nitrides, SiC and diamond, and their differences were worse than predicting none (1.04 against 0.54 J/m²). The dipole is unchecked. Where two metals' barriers were calculated to differ by 0.65 eV or more, the measured difference was typically a third of that, so a ranking of metals is the calculation's, and may not hold in real contacts. The 25 electron barriers that were calculated at 0.6 eV or less, with 1.5 eV or more for holes, were 0.5 eV too low on average. About a fifth of the library was added after this comparison: most of its magnets, ordered alloys and semimetals, every crystal of over 24 atoms, and those with Pr, Nd or a noble gas. Eleven electron barriers with those metals, seven of them Cr's, were then 0.77 eV off, or 0.43 without Cr on BN, which was 2.2 eV too low. Three more were stopped unfinished.", "properties": {"electron barrier": {"bar": "missed, with an error in a change of substrate of 0.63 eV, against a bar of 0.40 and 1.31 for predicting no change", "least_change_taken_as_resolved": "0.65 eV"}, "hole barrier": {"bar": "missed, with an error in a change of substrate of 0.80 eV, against a bar of 0.40 and 1.71 for predicting no change", "least_change_taken_as_resolved": "0.8 eV"}}, "failed": {"a barrier's change between two metals on one substrate": "an error of 0.44 eV, against a bar of 0.40 and 0.38 for predicting no change", "work of separation": "an error in a change of 1.04 J/m², against a bar of 0.45 and 0.54 for predicting no change"}}, "known_limit": "Against measurements of liquid metals on crystals with a gap, this method's works of separation did worse than predicting no change. They are those of ideal, clean faces, and can be many times the measured ones, above all on diamond, SiC and nitrides.", "warnings": ["Nothing tests how far the two crystals would react in time, or whether this interface could be grown. Other faces, endings or oxygen contents can give very different values."], "substrate": {"formula": "CuScO2", "space_group": "P6_3/mmc", "lattice_lengths_A": [3.212, 3.212, 11.378], "face": "(11-20)", "cells_in_the_ending": 1, "outer_planes_before_relaxing": "Cu₂Sc₂O₄, Cu₂Sc₂O₄ at 1.6 Å", "on_the_relaxed_bare_face": "each element's outermost atom lies at a depth of 0.0 Å for O, 0.1 Å for Sc and 0.1 Å for Cu", "hse06_gap_eV": 3.65, "r2scan_rvv10_gap_without_spin_orbit_coupling_eV": 2.55, "spin_orbit_coupling_included": true, "bare_ionisation_energy_eV": 4.91, "bare_electron_affinity_eV": 1.26}, "film": {"formula": "YSi2", "space_group": "I4_1/amd", "lattice_lengths_A": [3.953, 3.953, 14.593], "face": "(001)", "cells_in_the_ending": 1, "outer_planes_before_relaxing": "Si, Y at 1.2 Å, Si at 2.4 Å", "on_the_relaxed_bare_face": "each element's outermost atom lies at a depth of 0.0 Å for Si and 1.1 Å for Y", "note": "The lattice lengths are the unstrained crystal's, and the bare levels the strained film's.", "bare_work_function_eV": 4.54}, "fit": "4 cells of YSi₂(001) on 1 of CuScO₂(11-20), with [1-10] along [1-100], in 63.3 Å² and 144 atoms; the film is strained by +1.8% and −0.5% in the plane and −0.8% along its normal", "values": {"electron_barrier_eV": 1.32, "hole_barrier_eV": 2.33, "work_of_separation_J_per_m2": 1.03, "shortest_distance_across_A": 1.81, "interface_dipole_eV": 1.96}, "standard_errors": {}, "definitions": {"electron_barrier_eV": "The substrate's conduction edge less the Fermi level.", "hole_barrier_eV": "The Fermi level less the substrate's valence edge.", "work_of_separation_J_per_m2": "The energy to part the interface into two relaxed slabs, with the film still strained.", "shortest_distance_across_A": "The shortest distance between an atom of the substrate and one of the film.", "interface_dipole_eV": "How far joining raises the film's levels against the substrate's, from where a common vacuum level puts them."}, "search": ["the learned potential PET-MAD, with D3's dispersion, relaxed 32 placings, and has a work of separation of 1.18 J/m² for this one", "CuScO₂ ends, before relaxing and in one cell of its face, in Cu₂Sc₂O₄, Cu₂Sc₂O₄ at 1.6 Å", "YSi₂ ends, before relaxing and in one cell of its face, in Si, Y at 1.2 Å, Si at 2.4 Å"], "other_endings": [], "bonding": "shortest distance across 1.81 Å (Si–O, the film's atom first); contacts within 1.17 times their covalent radii and 0.7 Å of both atoms' shortest: Si–O 3.2 per nm² at 1.81 Å, Y–O 3.2 per nm² at 2.50 Å, Si–Sc 3.2 per nm² at 2.82 Å, Y–Cu 3.2 per nm² at 3.14–3.15 Å", "structure": {"cell_A": [[5.564, 0.0, 0.0], [0.0, 11.378, 0.0], [0.0, 0.0, 46.08]], "symbols": "Cu Cu Sc Sc O O O O Cu Cu Sc Sc O O O O Cu Cu Sc Sc O O O O Cu Cu Sc Sc O O O O Cu Cu Sc Sc O O O O Cu Cu Sc Sc O O O O Cu Cu Sc Sc O O O O Cu Cu Sc Sc O O O O Cu Cu Sc Sc O O O O Cu Cu Sc Sc O O O O Cu Cu Sc Sc O O O O Cu Cu Sc Sc O O O O Si Y Si Si Y Si Si Y Si Si Y Si Si Y Si Si Y Si Si Y Si Si Y Si Si Y Si Si Y Si Si Y Si Si Y Si Si Y Si Si Y Si Si Y Si Si Y Si", "substrate_atoms": 96, "positions_from_the_learned_potential_A": [[1.07, 2.84, 7.02], [4.5, 8.53, 7.03], [2.78, 11.37, 7.0], [2.78, 5.68, 7.0], [1.07, 1.03, 6.88], [4.49, 10.33, 6.89], [4.49, 6.72, 6.89], [1.07, 4.65, 6.89], [3.66, 2.84, 8.49], [1.9, 8.53, 8.49], [5.56, 11.38, 8.32], [5.56, 5.69, 8.32], [3.71, 1.03, 8.43], [1.85, 10.35, 8.44], [1.85, 6.72, 8.43], [3.71, 4.66, 8.44], [0.94, 2.84, 10.0], [4.63, 8.53, 10.0], [2.78, 0.0, 10.07], [2.78, 5.69, 10.07], [0.93, 1.01, 10.02], [4.64, 10.36, 10.02], [4.63, 6.7, 10.02], [0.93, 4.67, 10.02], [3.71, 2.84, 11.62], [1.85, 8.53, 11.62], [5.56, 0.0, 11.62], [5.56, 5.69, 11.62], [3.71, 1.02, 11.62], [1.85, 10.36, 11.62], [1.85, 6.71, 11.62], [3.71, 4.67, 11.62], [0.93, 2.84, 13.22], [4.64, 8.53, 13.22], [2.78, 0.0, 13.22], [2.78, 5.69, 13.22], [0.93, 1.02, 13.22], [4.64, 10.36, 13.22], [4.64, 6.71, 13.22], [0.93, 4.67, 13.22], [3.71, 2.84, 14.83], [1.85, 8.53, 14.83], [5.56, 0.0, 14.83], [5.56, 5.69, 14.83], [3.71, 1.02, 14.83], [1.85, 10.36, 14.83], [1.85, 6.71, 14.83], [3.71, 4.67, 14.83], [0.93, 2.84, 16.43], [4.64, 8.53, 16.43], [2.78, 0.0, 16.43], [2.78, 5.69, 16.43], [0.93, 1.02, 16.43], [4.64, 10.36, 16.43], [4.64, 6.71, 16.43], [0.93, 4.67, 16.43], [3.71, 2.84, 18.04], [1.85, 8.53, 18.04], [5.56, 0.0, 18.04], [5.56, 5.69, 18.04], [3.71, 1.02, 18.04], [1.85, 10.36, 18.04], [1.85, 6.71, 18.04], [3.71, 4.67, 18.04], [0.93, 2.84, 19.64], [4.64, 8.54, 19.65], [2.78, 11.38, 19.65], [2.78, 5.69, 19.59], [0.93, 1.01, 19.66], [4.64, 10.36, 19.66], [4.63, 6.71, 19.64], [0.93, 4.66, 19.64], [3.73, 2.83, 21.32], [1.83, 8.55, 21.32], [0.0, 0.0, 21.22], [5.56, 5.69, 21.17], [3.7, 1.01, 21.31], [1.86, 10.37, 21.31], [1.84, 6.72, 21.21], [3.72, 4.66, 21.22], [0.89, 2.83, 22.79], [4.69, 8.54, 22.79], [2.79, 11.38, 22.97], [2.78, 5.7, 22.75], [0.95, 1.02, 22.86], [4.62, 10.36, 22.86], [4.64, 6.72, 22.84], [0.93, 4.66, 22.83], [3.89, 2.8, 23.99], [1.67, 8.57, 23.99], [0.01, 0.0, 24.36], [5.56, 5.68, 24.32], [3.81, 1.06, 24.54], [1.76, 10.32, 24.54], [1.82, 6.73, 24.29], [3.74, 4.65, 24.29], [5.56, 5.7, 39.2], [0.0, 2.85, 38.11], [0.01, 5.7, 36.91], [1.39, 4.27, 35.68], [4.17, 4.27, 34.49], [1.39, 4.27, 33.38], [5.56, 2.85, 32.14], [0.0, 5.69, 31.02], [5.45, 2.82, 29.84], [4.02, 4.2, 28.58], [1.2, 4.29, 27.6], [3.69, 4.57, 26.08], [5.56, 0.01, 39.2], [0.0, 8.54, 38.11], [0.01, 0.01, 36.91], [1.39, 9.96, 35.68], [4.17, 9.96, 34.49], [1.39, 9.96, 33.38], [5.56, 8.54, 32.14], [5.56, 0.01, 31.06], [0.11, 8.56, 29.85], [4.37, 10.08, 28.61], [1.68, 9.88, 26.87], [4.45, 9.74, 26.36], [2.78, 8.54, 39.2], [2.79, 5.7, 38.11], [2.79, 8.54, 36.91], [4.17, 7.11, 35.68], [1.39, 7.11, 34.49], [4.17, 7.12, 33.38], [2.78, 5.7, 32.14], [2.83, 8.56, 31.0], [2.78, 5.69, 29.85], [1.54, 7.2, 28.57], [4.36, 7.1, 27.6], [1.87, 6.81, 26.08], [2.78, 2.85, 39.2], [2.79, 0.01, 38.11], [2.79, 2.85, 36.91], [4.17, 1.42, 35.68], [1.39, 1.43, 34.49], [4.17, 1.43, 33.38], [2.78, 0.01, 32.14], [2.73, 2.83, 31.0], [2.79, 11.38, 29.76], [1.21, 1.32, 28.61], [3.9, 1.52, 26.87], [1.13, 1.65, 26.36]], "relaxed_positions_A": [[1.07, 2.84, 7.02], [4.5, 8.53, 7.03], [2.78, 11.37, 7.0], [2.78, 5.68, 7.0], [1.07, 1.03, 6.88], [4.49, 10.33, 6.89], [4.49, 6.72, 6.89], [1.07, 4.65, 6.89], [3.66, 2.84, 8.49], [1.9, 8.53, 8.49], [5.56, 11.38, 8.32], [5.56, 5.69, 8.32], [3.71, 1.03, 8.43], [1.85, 10.35, 8.44], [1.85, 6.72, 8.43], [3.71, 4.66, 8.44], [0.94, 2.84, 10.0], [4.63, 8.53, 10.0], [2.78, 0.0, 10.07], [2.78, 5.69, 10.07], [0.93, 1.01, 10.02], [4.64, 10.36, 10.02], [4.63, 6.7, 10.02], [0.93, 4.67, 10.02], [3.71, 2.84, 11.62], [1.85, 8.53, 11.62], [5.56, 0.0, 11.62], [5.56, 5.69, 11.62], [3.71, 1.02, 11.62], [1.85, 10.36, 11.62], [1.85, 6.71, 11.62], [3.71, 4.67, 11.62], [0.93, 2.84, 13.22], [4.64, 8.53, 13.22], [2.78, 0.0, 13.22], [2.78, 5.69, 13.22], [0.93, 1.02, 13.22], [4.64, 10.36, 13.22], [4.64, 6.71, 13.22], [0.93, 4.67, 13.22], [3.71, 2.84, 14.83], [1.85, 8.53, 14.83], [5.56, 0.0, 14.83], [5.56, 5.69, 14.83], [3.71, 1.02, 14.83], [1.85, 10.36, 14.83], [1.85, 6.71, 14.83], [3.71, 4.67, 14.83], [0.93, 2.84, 16.43], [4.64, 8.53, 16.43], [2.78, 0.0, 16.43], [2.78, 5.69, 16.43], [0.93, 1.02, 16.43], [4.64, 10.36, 16.43], [4.64, 6.71, 16.43], [0.93, 4.67, 16.43], [3.71, 2.84, 18.04], [1.85, 8.53, 18.04], [5.56, 0.0, 18.04], [5.56, 5.69, 18.04], [3.71, 1.02, 18.04], [1.85, 10.36, 18.04], [1.85, 6.71, 18.04], [3.71, 4.67, 18.04], [0.93, 2.84, 19.64], [4.64, 8.54, 19.64], [2.78, 11.38, 19.68], [2.78, 5.69, 19.61], [0.93, 1.02, 19.65], [4.64, 10.36, 19.65], [4.64, 6.72, 19.63], [0.93, 4.66, 19.63], [3.72, 2.83, 21.31], [1.85, 8.55, 21.31], [0.0, 0.0, 21.25], [5.56, 5.69, 21.21], [3.71, 1.01, 21.28], [1.86, 10.37, 21.28], [1.84, 6.72, 21.19], [3.72, 4.66, 21.2], [0.91, 2.84, 22.82], [4.65, 8.54, 22.82], [2.78, 11.38, 23.0], [2.78, 5.69, 22.75], [0.94, 1.02, 22.84], [4.62, 10.36, 22.84], [4.65, 6.72, 22.84], [0.92, 4.66, 22.84], [3.79, 2.8, 24.1], [1.77, 8.59, 24.1], [0.0, 0.0, 24.39], [5.56, 5.69, 24.37], [3.81, 1.04, 24.51], [1.75, 10.34, 24.51], [1.85, 6.74, 24.25], [3.71, 4.64, 24.24], [5.56, 5.7, 39.18], [0.0, 2.85, 38.09], [0.01, 5.69, 36.89], [1.39, 4.26, 35.66], [4.17, 4.27, 34.47], [1.39, 4.27, 33.36], [5.56, 2.85, 32.12], [-0.0, 5.69, 31.01], [5.45, 2.83, 29.82], [4.05, 4.21, 28.54], [1.23, 4.29, 27.63], [3.68, 4.6, 26.06], [5.56, 0.01, 39.18], [0.0, 8.54, 38.09], [0.01, 0.0, 36.89], [1.39, 9.95, 35.66], [4.17, 9.96, 34.47], [1.39, 9.96, 33.36], [5.56, 8.54, 32.12], [5.56, 0.0, 31.04], [0.11, 8.55, 29.82], [4.36, 10.07, 28.6], [1.63, 9.88, 26.96], [4.39, 9.74, 26.35], [2.78, 8.54, 39.18], [2.78, 5.69, 38.09], [2.79, 8.54, 36.89], [4.17, 7.11, 35.66], [1.39, 7.11, 34.47], [4.17, 7.11, 33.36], [2.78, 5.69, 32.12], [2.82, 8.55, 30.99], [2.78, 5.69, 29.84], [1.51, 7.17, 28.54], [4.33, 7.09, 27.63], [1.88, 6.78, 26.06], [2.78, 2.85, 39.18], [2.78, 0.01, 38.09], [2.79, 2.85, 36.89], [4.17, 1.42, 35.66], [1.39, 1.42, 34.47], [4.17, 1.43, 33.36], [2.78, 0.0, 32.12], [2.74, 2.83, 30.99], [2.78, 11.38, 29.73], [1.2, 1.31, 28.6], [3.93, 1.5, 26.96], [1.17, 1.64, 26.35]], "largest_force_eV_per_A": 0.021}, "run_times": ["structure search with the learned potential PET-MAD and D3 (144 atoms): 241 s on 16 vCPUs (AMD EPYC).", "r²SCAN+rVV10 potentials and edges of a bulk crystal in our DFT code (8 atoms): 4 s on 16 vCPUs (AMD EPYC).", "HSE06 band edges of a bulk crystal in our DFT code (8 atoms): 6 s on 16 vCPUs (AMD EPYC).", "r²SCAN+rVV10 relaxation of a slab in our DFT code, 3 runs (48 to 144 atoms): 69 to 749 s each on 16 vCPUs (AMD EPYC, Intel Xeon).", "r²SCAN+rVV10 single point of a slab in our DFT code, 3 runs (48 to 144 atoms): 47 to 370 s each on 16 vCPUs (AMD EPYC, Intel Xeon)."]}